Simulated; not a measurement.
{"title": "Ordered monolayers of R–COOH (R = benzyl) on bare Cu₂O(111)", "method": "Plane-wave PAW DFT in VASP 6.6.1, at 0 K with no vibrations. rev-vdW-DF2 relaxed the structures, and r²SCAN+rVV10, optB88-vdW and BEEF-vdW are single points on those. The three vdW-DFs use VASP's recommended PAW datasets at 500 eV, and r²SCAN+rVV10 harder ones at 600 eV. The single points have real-space projectors, a dipole correction and on a metal a finer mesh of k-points than the relaxations. Smearing is Gaussian, of 0.15 eV on a metal and otherwise 0.03, and energies are extrapolated to none. At each density, rigid molecules with extended chains were packed from random starts, the learned potential PET-MAD-S with D3 relaxed and varied the best of those, and DFT relaxed the lowest few. The free molecule is the lowest of up to four conformers, with its chain extended. A second search on the potential began from the lowest arrangements of the heads and their protons that it had found with ethyl tails.", "known_errors": "This kind of calculation missed our marks against measured monolayers, each of which was compared at its measured density, or else at the one with the lowest energy per molecule. For 33 layers the change of work function was off by 0.5 to 0.6 eV (69 to 87%, by the functional), mostly too negative, which is about as poor as guessing one value. Only 8 of those were measured from a clean face, and there rev-vdW-DF2 was off by 0.4 eV (56%). The tilts of 22 were off by 23° (109%), mostly too large. The thicknesses of 13 were off by 18%, and the densities of 18 by 19%, both mostly too small. The energies are unchecked. A second, harder search of 55 random layers found a packing over 0.1 eV lower for 3 of them, by up to 0.3 eV (16%). It moved their changes of work function, which depend strongly on the packing, by about 0.14 eV (12%) on average, and by up to 1.6 eV. Finer k-points moved 16 layers' energies by at most 0.02 eV (0.3% on average). The layer is a perfect crystal with at most three molecules in its cell, on a flat face. So small a cell can space the heads unevenly, which overstates a layer's crowding. A real layer has disordered chains, domains and pinholes, and may rebuild the face, as thiolates do on Cu, Ag and Au by binding adatoms. The search started from the stated form of the head, with acidic protons free to move, so another form may be lower. No barrier to forming the layer, or to its falling apart, was calculated. The energies leave out the entropy that a gas loses on binding, and any solvent, so they don't by themselves say which density forms. ", "face": {"name": "bare Cu₂O(111)", "made": "The slab was cut from the bulk crystal, with 4 trilayers, of which the lowest 2 are held. Its back is bare and relaxed. It keeps the lattice constants of r²SCAN+rVV10, and was relaxed again in each layer's own cell.", "reference": "In some cells the clean face takes another form, which in rev-vdW-DF2 lowers its energy by 0.13 eV per nm², and changes its work function by -0.13 eV. The energies and changes of work function all count from that form, whose gain per area and vacuum level are from runs in one such cell.", "caveat": "This is the stoichiometric face, whose singly bonded Cu have sunk sideways, 1.6 Å from their sites, and move easily. A face without them may be more stable, and wasn't tried."}, "molecule": {"formula": "C₈H₈O₂", "smiles": "OC(=O)Cc1ccccc1", "R": "benzyl"}, "equation": "R–COOH → RCOO* + H*", "notation": "* marks what is on the face, and a negative energy is downhill from the clean face and the gas. The H* is on one of the face's anions. A tilt is from the face's normal, and the thickness runs from the clean face's highest atom to each molecule's highest, both other than H, and is averaged over the cell's molecules. The change of work function is that of the vacuum level over the face, against that under the slab. It leaves out band bending.", "layers": [{"molecules_per_nm²": 4.84, "area_per_molecule_Å²": 20.7, "molecules_in_the_cell": 3, "k_points": "2×3", "energy_of_the_equation_per_molecule_eV": {"rev-vdW-DF2": -1.61, "r²SCAN+rVV10": -1.81, "optB88-vdW": -1.88, "BEEF-vdW": -1.14}, "energy_per_area_in_rev-vdW-DF2_eV_per_nm²": -7.8, "change_of_work_function_eV": {"rev-vdW-DF2": -1.12, "r²SCAN+rVV10": -1.15, "optB88-vdW": -1.12, "BEEF-vdW": -1.01}, "tilt_of_each_tail_degrees": [24, 32, 16], "thickness_Å": 7.1, "each_molecule's_bonds_to_the_face_Å": ["O–Cu 1.87", "O–Cu 1.87", "none"], "packings_relaxed_with_the_potential": 469, "DFT's_other_packings_above_it_eV_per_molecule": [0.0, 0.0, 0.13], "notes_on_the_results": {"doubts": ["Not every molecule has a bond to the face, going by distances.", "Protons moved as it relaxed. In each cell the molecules have given 1 to the face, where by the equation they give 3. The values are of the relaxed structure.", "One of the face's Cu has moved by 1.4 Å under the layer, and the values include that change of the face."]}}, {"molecules_per_nm²": 3.23, "area_per_molecule_Å²": 31.0, "molecules_in_the_cell": 1, "k_points": "3×3", "energy_of_the_equation_per_molecule_eV": {"rev-vdW-DF2": -1.84, "r²SCAN+rVV10": -1.99, "optB88-vdW": -2.04, "BEEF-vdW": -1.52}, "energy_per_area_in_rev-vdW-DF2_eV_per_nm²": -5.9, "change_of_work_function_eV": {"rev-vdW-DF2": -1.02, "r²SCAN+rVV10": -1.06, "optB88-vdW": -1.02, "BEEF-vdW": -0.93}, "tilt_of_each_tail_degrees": [55], "thickness_Å": 6.4, "each_molecule's_bonds_to_the_face_Å": ["O–Cu 1.86"], "packings_relaxed_with_the_potential": 231, "DFT's_other_packings_above_it_eV_per_molecule": [0.02, 0.04], "doubts": ["Some of these results are doubtful; see the notes after them."], "notes_on_the_results": {"doubts": ["Protons moved as it relaxed. In each cell the molecules have given none to the face, where by the equation they give 1. The values are of the relaxed structure.", "One of the face's Cu has moved by 1.7 Å under the layer, and the values include that change of the face."]}}], "between_the_densities": {"molecules_per_nm²_with_the_lowest_energy_per_molecule": {"rev-vdW-DF2": 3.23, "r²SCAN+rVV10": 3.23, "optB88-vdW": 3.23, "BEEF-vdW": 3.23}, "one_density_is_within_0.05_eV_of_the_lowest_in_every_method": true, "energy_of_each_added_molecule_eV": {"from 3.23 to 4.84 per nm²": {"rev-vdW-DF2": -1.2, "r²SCAN+rVV10": -1.4, "optB88-vdW": -1.6, "BEEF-vdW": -0.4}}, "note": "An added molecule's energy is a small difference between two layers, which magnifies their errors several times."}, "structure_of_one_layer": {"molecules_per_nm²": 3.23, "cell_Å": [[2.991, -5.181, 0.0], [2.991, 5.181, 0.0], [0.0, 0.0, 36.0]], "atoms_Å": ["O 3.50 1.74 1.00 held", "Cu 0.98 -0.50 2.22 held", "Cu 2.12 2.66 1.72 held", "Cu 1.95 -2.58 1.63 held", "Cu 3.38 0.08 1.69 held", "O 3.50 -1.71 2.11 held", "O 2.84 -4.79 3.47 held", "Cu 3.04 -1.50 3.91 held", "Cu 4.33 1.22 4.16 held", "Cu 1.33 1.23 4.21 held", "Cu 2.77 3.87 4.25 held", "O 2.84 2.11 4.84 held", "O 2.77 -1.35 5.78", "Cu 2.78 2.07 6.67", "Cu 1.28 -0.49 6.55", "Cu 4.26 -0.50 6.55", "Cu 2.77 -3.07 6.54", "O 5.76 0.37 7.26", "O 2.73 2.07 8.51", "Cu 2.73 5.80 9.11", "Cu 4.18 -2.18 8.93", "Cu 4.28 3.01 8.89", "Cu 2.71 0.31 9.08", "O 2.73 -1.39 9.78", "O 5.54 0.62 10.96", "C 5.36 1.41 11.94", "O 5.49 2.69 11.93", "C 4.99 0.76 13.26", "C 4.06 1.58 14.12", "C 2.79 1.94 13.65", "C 1.92 2.69 14.43", "C 2.31 3.10 15.71", "C 3.57 2.75 16.20", "C 4.44 1.99 15.41", "H 5.93 0.54 13.80", "H 4.54 -0.22 13.02", "H 2.48 1.62 12.64", "H 0.94 2.96 14.04", "H 1.63 3.70 16.32", "H 3.88 3.06 17.20", "H 5.42 1.71 15.79", "H 2.65 -1.94 10.91"]}, "run_times": ["rev-vdW-DF2 relaxation of a molecule in VASP, with the learned potential PET-MAD-S choosing the steps, 2 runs (18 atoms): 328 to 359 s each on 32 vCPUs (AMD EPYC).", "single points of a molecule in VASP, in rev-vdW-DF2, optB88-vdW, BEEF-vdW (18 atoms): 261 s on 32 vCPUs (Intel Xeon).", "single points of a molecule in VASP, in r²SCAN+rVV10 (18 atoms): 386 s on 32 vCPUs (AMD EPYC).", "search over packings with the learned potential PET-MAD-S and D3, 7 runs (81 to 102 atoms): 761 to 2,288 s each on 32 vCPUs (AMD EPYC, Intel Xeon).", "rev-vdW-DF2 relaxation in VASP, with the learned potential PET-MAD-S choosing the steps, 4 runs (102 atoms): 1,133 to 2,618 s each on 32 vCPUs (AMD EPYC).", "rev-vdW-DF2 relaxation in VASP, with the learned potential PET-MAD-S choosing the steps, 7 runs (24 to 48 atoms): 697 to 4,913 s each on 16 vCPUs (AMD EPYC, Intel Xeon).", "single points in VASP, in rev-vdW-DF2, optB88-vdW, BEEF-vdW (102 atoms): 1,320 s on 32 vCPUs (AMD EPYC).", "single points in VASP, in r²SCAN+rVV10, 4 runs (24 to 102 atoms): 270 to 1,081 s each on 32 vCPUs (AMD EPYC).", "single points in VASP, in rev-vdW-DF2, with spin (102 atoms): 662 s on 32 vCPUs (Intel Xeon).", "single points in VASP, in rev-vdW-DF2, optB88-vdW, BEEF-vdW, 3 runs (24 to 48 atoms): 670 to 975 s each on 16 vCPUs (AMD EPYC, Intel Xeon).", "search over packings with the learned potential PET-MAD-S and D3, 7 runs (35 to 42 atoms): 181 to 308 s each on 16 vCPUs (AMD EPYC, Intel Xeon).", "single points in VASP, in rev-vdW-DF2, with spin (42 atoms): 645 s on 16 vCPUs (AMD EPYC)."]}